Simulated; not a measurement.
{"formula": "ScNb3(PO4)6", "space_group": "R3", "property": "effective masses", "method": {"name": "r²SCAN without spin–orbit coupling or phonons, as the bare bands' conductivity masses, averaged over each edge's carriers at 300 K", "program": "The DFT code and BoltzTraP2 26.3.1"}, "notes": ["A carrier's mass is the harmonic mean over directions.", "The distance to the next band is the least at one k-point, among the states within 0.1 eV of the edge.", "Coordinates of k are in the reciprocal axes of the conventional cell.", "The remaining notes are on the crystal's structure and ground state.", "In a wide-gap oxide of Ti, V, Nb, Ta, Mo or W, the gap in r²SCAN is typically 0 to 15% below the measured edge of absorption, by our tests."], "caution": "Some of these results are doubtful; see the notes after them.", "values": {"electron_mass_mₑ": 7.2, "electron_masses_by_direction_mₑ": {"in the ab plane": 6.9, "along c": 7.9}, "electron_density_of_states_mass_mₑ": 10, "effective_density_of_conduction_states_at_300_K_per_cm3": 7.9e+20, "conduction_bottom_at": "zone-boundary point k = (0, 0, 1.5)", "distance_to_the_next_conduction_band_eV": 0.0, "hole_mass_mₑ": 9.2, "hole_masses_by_direction_mₑ": {"in the ab plane": 9.8, "along c": 8.2}, "hole_density_of_states_mass_mₑ": 16, "effective_density_of_valence_states_at_300_K_per_cm3": 1.6e+21, "valence_top_at": "Γ", "distance_to_the_next_valence_band_eV": 0.0}, "structure": {"cell": {"a": 8.711, "c": 22.329}, "sites": [["Sc", "3a", 0, 0, 0.001], ["Nb", "3a", 0, 0, 0.2197], ["Nb", "3a", 0, 0, 0.5017], ["Nb", "3a", 0, 0, 0.7189], ["P", "9b", 0.0516, 0.3858, 0.7764], ["P", "9b", 0.0561, 0.6724, 0.2777], ["O", "9b", 0.0254, 0.8317, 0.2695], ["O", "9b", 0.0503, 0.2128, 0.0566], ["O", "9b", 0.0478, 0.2071, 0.7667], ["O", "9b", 0.1462, 0.4761, 0.1217], ["O", "9b", 0.1539, 0.668, 0.2211], ["O", "9b", 0.161, 0.4708, 0.8335], ["O", "9b", 0.1642, 0.7167, 0.6179], ["O", "9b", 0.1806, 0.7161, 0.3321]], "relaxed_in": "r²SCAN", "starting_structure": "a guess, made by putting other elements into another crystal's structure, and relaxing or resizing it with learned potentials"}, "ground_state": {"method": "r²SCAN", "program": "dft", "energy_above_hull_meV_per_atom": 0, "magnetic_order": "none"}, "notes_on_the_results": {"notes": ["Two bands meet at the valence top."], "on_the_method": {"known_error": "We have no test on bands as narrow as its electrons' and holes', whose masses depend strongly on the functional, and whose real carriers often hop as small polarons."}}, "run_times": {"this_property": ["r²SCAN single point with band energies, 5 runs (34 atoms, 25 k-points): from 16 s (bands at 23 k-points) to 2.6 min (bands at 320 k-points) on 16 vCPUs (AMD EPYC), summing to 7.2 min.", "r²SCAN single point with band energies (34 atoms, 25 k-points, bands at 1 k-point): 21 s on 4 vCPUs (AMD EPYC).", "BoltzTraP2, band interpolation and Boltzmann transport (34 atoms, 13 bands, 268 irreducible k-points): 6 s on 4 vCPUs (AMD EPYC).", "Together these used 2.0 vCPU-hours."]}}